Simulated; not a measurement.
{"title": "Ordered monolayers of R–COOH (R = undecyl) on bare monoclinic HfO₂(-111)", "method": "Plane-wave PAW DFT in VASP 6.6.1, at 0 K with no vibrations. rev-vdW-DF2 relaxed the structures, and r²SCAN+rVV10, optB88-vdW and BEEF-vdW are single points on those. The three vdW-DFs use VASP's recommended PAW datasets at 500 eV, and r²SCAN+rVV10 harder ones at 600 eV. The single points have real-space projectors, a dipole correction and on a metal a finer mesh of k-points than the relaxations. Smearing is Gaussian, of 0.15 eV on a metal and otherwise 0.03, and energies are extrapolated to none. At each density, rigid molecules with extended chains were packed from random starts, the learned potential PET-MAD-S with D3 relaxed and varied the best of those, and DFT relaxed the lowest few. The free molecule is the lowest of up to four conformers, with its chain extended. A second search on the potential began from the lowest arrangements of the heads and their protons that it had found with ethyl tails.", "known_errors": "This kind of calculation missed our marks against measured monolayers, each of which was compared at its measured density, or else at the one with the lowest energy per molecule. For 33 layers the change of work function was off by 0.5 to 0.6 eV (69 to 87%, by the functional), mostly too negative, which is about as poor as guessing one value. Only 8 of those were measured from a clean face, and there rev-vdW-DF2 was off by 0.4 eV (56%). The tilts of 22 were off by 23° (109%), mostly too large. The thicknesses of 13 were off by 18%, and the densities of 18 by 19%, both mostly too small. The energies are unchecked. A second, harder search of 55 random layers found a packing over 0.1 eV lower for 3 of them, by up to 0.3 eV (16%). It moved their changes of work function, which depend strongly on the packing, by about 0.14 eV (12%) on average, and by up to 1.6 eV. Finer k-points moved 16 layers' energies by at most 0.02 eV (0.3% on average). The layer is a perfect crystal with at most three molecules in its cell, on a flat face. So small a cell can space the heads unevenly, which overstates a layer's crowding. A real layer has disordered chains, domains and pinholes, and may rebuild the face, as thiolates do on Cu, Ag and Au by binding adatoms. The search started from the stated form of the head, with acidic protons free to move, so another form may be lower. No barrier to forming the layer, or to its falling apart, was calculated. The energies leave out the entropy that a gas loses on binding, and any solvent, so they don't by themselves say which density forms. ", "face": {"name": "bare monoclinic HfO₂(-111)", "made": "The slab was cut from the bulk crystal, with 3 trilayers, of which the lowest is held. Its back is bare and relaxed. It keeps the lattice constants of r²SCAN+rVV10, and was relaxed again in each layer's own cell."}, "molecule": {"formula": "C₁₂H₂₄O₂", "smiles": "OC(=O)CCCCCCCCCCC", "R": "undecyl"}, "equation": "R–COOH → RCOO* + H*", "notation": "* marks what is on the face, and a negative energy is downhill from the clean face and the gas. The H* is on one of the face's anions. A tilt is from the face's normal, and the thickness runs from the clean face's highest atom to each molecule's highest, both other than H, and is averaged over the cell's molecules. The change of work function is that of the vacuum level over the face, against that under the slab. It leaves out band bending.", "layers": [{"molecules_per_nm²": 4.58, "area_per_molecule_Å²": 21.8, "molecules_in_the_cell": 2, "k_points": "3×3", "energy_of_the_equation_per_molecule_eV": {"rev-vdW-DF2": -2.86, "r²SCAN+rVV10": -3.12, "optB88-vdW": -3.35, "BEEF-vdW": -2.14}, "energy_per_area_in_rev-vdW-DF2_eV_per_nm²": -13.1, "change_of_work_function_eV": {"rev-vdW-DF2": -1.42, "r²SCAN+rVV10": -1.41, "optB88-vdW": -1.42, "BEEF-vdW": -1.3}, "tilt_of_each_tail_degrees": [42, 42], "thickness_Å": 12.8, "gauche_bonds_within_the_cell's_tails": 0, "each_molecule's_bonds_to_the_face_Å": ["O–Hf 2.14, O–Hf 2.19", "O–Hf 2.22"], "packings_relaxed_with_the_potential": 476, "DFT's_other_packings_above_it_eV_per_molecule": [0.12, 0.21]}, {"molecules_per_nm²": 2.29, "area_per_molecule_Å²": 43.7, "molecules_in_the_cell": 1, "k_points": "3×3", "energy_of_the_equation_per_molecule_eV": {"rev-vdW-DF2": -3.29, "r²SCAN+rVV10": -3.61, "optB88-vdW": -3.74, "BEEF-vdW": -2.78}, "energy_per_area_in_rev-vdW-DF2_eV_per_nm²": -7.5, "change_of_work_function_eV": {"rev-vdW-DF2": -1.46, "r²SCAN+rVV10": -1.46, "optB88-vdW": -1.45, "BEEF-vdW": -1.38}, "tilt_of_each_tail_degrees": [67], "thickness_Å": 7.6, "gauche_bonds_within_the_cell's_tails": 0, "each_molecule's_bonds_to_the_face_Å": ["O–Hf 2.17, O–Hf 2.23"], "packings_relaxed_with_the_potential": 240, "DFT's_other_packings_above_it_eV_per_molecule": [0.03, 0.06]}], "between_the_densities": {"molecules_per_nm²_with_the_lowest_energy_per_molecule": {"rev-vdW-DF2": 2.29, "r²SCAN+rVV10": 2.29, "optB88-vdW": 2.29, "BEEF-vdW": 2.29}, "one_density_is_within_0.05_eV_of_the_lowest_in_every_method": true, "energy_of_each_added_molecule_eV": {"from 2.29 to 4.58 per nm²": {"rev-vdW-DF2": -2.4, "r²SCAN+rVV10": -2.6, "optB88-vdW": -3.0, "BEEF-vdW": -1.5}}, "note": "An added molecule's energy is a small difference between two layers, which magnifies their errors several times."}, "structure_of_one_layer": {"molecules_per_nm²": 4.58, "cell_Å": [[6.265, 3.678, 0.0], [-5.605, 3.678, 0.0], [0.0, 0.0, 42.0]], "atoms_Å": ["O -3.95 3.17 1.00 held", "O 4.99 4.09 1.45 held", "O -1.22 4.18 1.55 held", "Hf -2.43 2.31 1.90 held", "O 2.56 4.31 1.95 held", "Hf 3.79 2.56 2.16 held", "Hf 0.65 3.77 2.45 held", "O 1.77 1.99 2.14 held", "Hf -5.03 3.99 2.42 held", "O 0.22 5.78 2.94 held", "O -0.57 2.21 3.15 held", "O -3.36 3.06 3.49 held", "O 3.74 2.91 4.13", "O 1.03 3.85 4.50", "O 0.23 0.27 4.74", "Hf -0.12 5.71 5.06", "O -1.39 4.10 5.20", "Hf -0.28 2.26 5.29", "Hf -3.33 3.50 5.48", "O -2.21 1.68 5.57", "Hf 2.79 3.78 5.75", "O 1.78 1.83 6.01", "O 1.64 5.60 6.27", "O 4.46 2.85 6.63", "O -0.23 2.70 7.33", "O -2.98 3.63 7.66", "O 2.42 3.67 7.86", "Hf 1.46 1.72 8.12", "O -5.42 3.81 8.26", "Hf 1.97 5.68 8.42", "Hf 4.51 3.30 8.65", "O 0.02 5.08 8.69", "Hf -1.25 3.47 8.96", "O -2.28 1.59 9.07", "O -2.43 5.37 9.43", "O 0.49 2.51 9.78", "O -0.38 6.91 10.71", "C 0.72 6.48 11.19", "O 1.76 6.17 10.49", "C 0.84 6.28 12.68", "C 1.62 5.01 13.02", "C 1.71 4.78 14.53", "C 2.51 3.52 14.89", "C 2.60 3.30 16.40", "C 3.38 2.05 16.79", "C 3.48 1.84 18.30", "C 4.25 0.59 18.69", "C 4.35 0.37 20.20", "C 5.13 -0.90 20.57", "C 5.24 -1.12 22.07", "H -0.18 6.27 13.10", "H 1.35 7.17 13.08", "H 2.63 5.08 12.58", "H 1.14 4.14 12.53", "H 2.17 5.66 15.01", "H 0.70 4.70 14.96", "H 2.05 2.65 14.39", "H 3.53 3.60 14.46", "H 1.57 3.23 16.82", "H 3.06 4.18 16.87", "H 2.91 1.16 16.32", "H 4.40 2.10 16.36", "H 3.95 2.73 18.76", "H 2.46 1.80 18.72", "H 5.27 0.64 18.26", "H 3.78 -0.30 18.22", "H 3.34 0.32 20.63", "H 4.84 1.25 20.67", "H 6.14 -0.85 20.12", "H 4.64 -1.77 20.10", "H 4.24 -1.21 22.53", "H 5.80 -2.04 22.31", "H 5.75 -0.27 22.56", "O 2.73 1.36 11.85", "C 3.52 0.40 12.09", "O 4.18 -0.22 11.18", "C 3.72 -0.00 13.54", "C 4.53 -1.26 13.84", "C 4.63 -1.49 15.36", "C 5.42 -2.73 15.78", "C 5.49 -2.91 17.30", "C 6.27 -4.16 17.74", "C 6.35 -4.35 19.26", "C 7.13 -5.61 19.66", "C 7.23 -5.83 21.17", "C 8.00 -7.11 21.53", "C 8.13 -7.35 23.04", "H 2.71 -0.08 13.99", "H 4.18 0.87 14.03", "H 5.55 -1.17 13.42", "H 4.08 -2.13 13.34", "H 5.07 -0.60 15.83", "H 3.60 -1.56 15.77", "H 4.96 -3.64 15.33", "H 6.44 -2.67 15.37", "H 4.47 -2.96 17.71", "H 5.96 -2.01 17.75", "H 5.80 -5.06 17.29", "H 7.29 -4.12 17.32", "H 6.83 -3.46 19.72", "H 5.33 -4.39 19.68", "H 8.14 -5.56 19.23", "H 6.65 -6.49 19.19", "H 6.22 -5.88 21.61", "H 7.72 -4.96 21.64", "H 9.01 -7.06 21.09", "H 7.51 -7.97 21.06", "H 7.14 -7.45 23.51", "H 8.69 -8.28 23.25", "H 8.65 -6.52 23.54", "H -2.66 5.34 10.49", "H 0.48 2.28 10.73"]}, "run_times": ["rev-vdW-DF2 relaxation of a molecule in VASP, with the learned potential PET-MAD-S choosing the steps, 2 runs (38 atoms): 547 to 549 s each on 32 vCPUs (AMD EPYC).", "single points of a molecule in VASP, in rev-vdW-DF2, optB88-vdW, BEEF-vdW (38 atoms): 533 s on 32 vCPUs (AMD EPYC).", "single points of a molecule in VASP, in r²SCAN+rVV10 (38 atoms): 637 s on 32 vCPUs (AMD EPYC).", "search over packings with the learned potential PET-MAD-S and D3, 6 runs (58 to 112 atoms): 567 to 1,521 s each on 32 vCPUs (AMD EPYC).", "rev-vdW-DF2 relaxation in VASP, with the learned potential PET-MAD-S choosing the steps, 6 runs (74 to 112 atoms): 528 to 4,426 s each on 32 vCPUs (AMD EPYC, Intel Xeon).", "rev-vdW-DF2 relaxation in VASP, with the learned potential PET-MAD-S choosing the steps, 3 runs (36 atoms): 748 to 1,187 s each on 16 vCPUs (AMD EPYC, Intel Xeon).", "single points in VASP, in rev-vdW-DF2, optB88-vdW, BEEF-vdW, 2 runs (74 to 112 atoms): 441 to 729 s each on 32 vCPUs (AMD EPYC).", "single points in VASP, in r²SCAN+rVV10, 3 runs (36 to 112 atoms): 738 to 1,223 s each on 32 vCPUs (AMD EPYC, Intel Xeon).", "single points in VASP, in rev-vdW-DF2, with spin, 2 runs (74 to 112 atoms): 512 to 680 s each on 32 vCPUs (AMD EPYC).", "single points in VASP, in rev-vdW-DF2, optB88-vdW, BEEF-vdW (36 atoms): 1,134 s on 16 vCPUs (AMD EPYC).", "search over packings with the learned potential PET-MAD-S and D3, 6 runs (47 to 74 atoms): 266 to 842 s each on 16 vCPUs (AMD EPYC)."]}